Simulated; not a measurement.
{"formula": "Na5AuCl4", "space_group": "I4/mmm", "property": "band gap", "method": {"name": "HSE06, without phonons or spin–orbit coupling, but for the values that name the coupling", "program": "dft", "known_error": "In our tests on 150 semiconductors to which it gave 1 to 4 eV, HSE06 missed the measured gap by 0.3 eV on average, and was up to about 1 eV too narrow in ionic ones."}, "notes": ["The change that spin–orbit coupling makes to the gap is from HSE06 made self-consistent with it.", "In our tests on 16 gaps under 4 eV, HSE06 with the coupling was 0.2 eV narrower than measured on average, and it can be 1 eV narrower in an ionic crystal.", "Coordinates of k are in the reciprocal axes of the conventional cell."], "values": {"band_gap_eV": 2.31, "gap_type": "indirect", "valence_top_at": "zone-boundary point k = (0.5, 0.5, 0)", "conduction_bottom_at": "zone-boundary point k = (0.5, 0, 0.5)", "least_direct_gap_eV": 3.32, "least_direct_gap_at": "zone-boundary point k = (0.5, 0.5, 0)", "band_gap_with_spin_orbit_eV": 2.23, "least_direct_gap_with_spin_orbit_eV": 2.95}, "structure": {"cell": {"a": 3.988, "c": 28.305}, "sites": [["Na", "2a", 0, 0, 0], ["Na", "4e", 0, 0, 0.2005], ["Na", "4e", 0, 0, 0.3956], ["Au", "2b", 0, 0, 0.5], ["Cl", "4e", 0, 0, 0.102], ["Cl", "4e", 0, 0, 0.2986]], "relaxed_in": "r²SCAN+rVV10", "starting_structure": "a guess, made by putting other elements into a known structure and scaling its cell"}, "ground_state": {"method": "r²SCAN+rVV10", "program": "dft", "energy_above_hull_meV_per_atom": 74, "band_gap_eV": 2.31, "band_gap_with_spin_orbit_eV": 2.21, "magnetic_order": "none"}, "run_times": {"this_property": ["HSE06 single point with band energies, 2 runs (10 atoms): 9 s (25 k-points, bands at 2 k-points) and 15 s (49 k-points, bands at 4 k-points) on 16 vCPUs (Intel Xeon).", "HSE06+SOC single point with band energies (10 atoms, 25 k-points, bands at 2 k-points): 42 s on 16 vCPUs (Intel Xeon).", "Together these used 18 vCPU-minutes."]}}